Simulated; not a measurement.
{"formula": "TaPt6Cu", "space_group": "P4/mmm", "property": "orbital make-up of the electronic states", "method": {"name": "r²SCAN, with Löwdin's projections of the states", "program": "our DFT code", "known_error": "In our tests on 61 crystals, our DFT code and VASP agreed within 0.05 eV on a centre and 1 point on a share nine times in ten, but another choice of orbitals often changes a share by 10 to 60% of itself, and typically moves a centre by 0.1 eV, or by 0.3 for an early metal's d and 0.7 for a metal's p."}, "notes": ["Our DFT code projects the states on free atoms' orbitals, made orthogonal by Löwdin's method, and our own script averages over energy, so counts and shares are approximate.", "A shell's centre is the mean energy of the middle 80% of its filled states, over all its element's atoms, and its marks are the means around their 10% and 90% points. Its count includes its share of the bonds, so a formally empty shell has one too.", "Energies are from the Fermi level, and states are counted down to −12 eV, or −17 for Ta 5d. A shell may have gaps between its marks, so its centre is a mean and needn't be a level. Weight in a distant band can pull a mark far out, and the centre too.", "Densities of states are of both spins, and are converged to about 5%, except beside narrow peaks and in dips. Those at the Fermi level are averaged over about 0.1 eV, so beside a steep edge they take in its tail.", "The rest of the states lies in shells that aren't named, such as most elements' outer s, or in no orbital, as between the atoms. Most metals' empty p shells aren't projected on, so their neighbours' counts and shares take in part of that weight.", "These states are calculated without spin–orbit coupling, which would split Pt 5d and Ta 5d."], "values": {"filled_shells": {"Ta 5d": {"electrons_per_atom": 3.8, "centre_eV": -4.06, "lower_mark_eV": -6.8, "upper_mark_eV": -1.1}, "Pt 5d": {"electrons_per_atom": 8.9, "centre_eV": -3.67, "lower_mark_eV": -6.3, "upper_mark_eV": -1.0}, "Cu 3d": {"electrons_per_atom": 9.8, "centre_eV": -1.99, "lower_mark_eV": -3.8, "upper_mark_eV": -0.9}}, "states_at_the_fermi_level_per_eV_per_atom": 0.79, "mean_states_per_eV_per_atom_in_ranges_from_the_fermi_level": {"−1.5 to 0 eV": 1.11, "−0.3 to 0 eV": 0.92, "0 to 0.3 eV": 0.55, "0 to 1.5 eV": 0.38}, "shares_at_the_fermi_level_percent": {"Pt 5d": 78, "Cu 3d": 7, "Ta 5d": 6, "the rest": 10}, "states_at_the_fermi_level_per_eV_per_atom_of_its_element": {"Ta 5d": 0.36, "Pt 5d": 0.82, "Cu 3d": 0.44}}, "structure": {"cell": {"a": 3.944, "c": 7.721}, "sites": [["Ta", "1a", 0, 0, 0], ["Pt", "1c", 0.5, 0.5, 0], ["Pt", "1d", 0.5, 0.5, 0.5], ["Pt", "4i", 0, 0.5, 0.2499], ["Cu", "1b", 0, 0, 0.5]], "relaxed_in": "r²SCAN", "starting_structure": "a guess, made by putting other elements into another crystal's structure, and relaxing or resizing it with learned potentials"}, "ground_state": {"method": "r²SCAN", "program": "our DFT code", "energy_above_hull_meV_per_atom": 0, "magnetic_order": "none"}, "notes_on_the_results": {"notes": ["Within 1.5 eV of the Fermi level the density of states, per eV and atom and averaged over about 0.1 eV, is highest (1.60) at −1.20 eV. Within 1.5 eV of the Fermi level it is lowest (0.080) at +0.70 eV."]}, "run_times": {"this_property": ["Our DFT code, r²SCAN single point with density of states (8 atoms, 405 k-points, 2,601-point k-mesh for the density of states): 14 s on 16 vCPUs (AMD EPYC)."]}}